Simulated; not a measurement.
{"property": "nucleation of a metal on a surface: a small cluster, flat against heaped", "metal": "Pd", "atoms": 5, "substrate": "monolayer MoSe₂", "series": ["Pd clusters on monolayer MoSe₂, by the number of atoms", "Clusters of 5 atoms on monolayer MoSe₂, by the metal", "Clusters of 5 Pd atoms, by the substrate"], "slab": "It's one free-standing layer. Its cell has 48 atoms.", "method": "Plane-wave PAW DFT, with a dipole correction, a 2×2 k-mesh and 0.03 eV of Gaussian smearing, from which the energies are extrapolated to none. r²SCAN+rVV10 (cutoff 450 eV) chose the structures. PBEsol (420 eV) and rev-vdW-DF2 (420 eV) relaxed those again wherever they give a value, with no wider search. Each of these has its own lattice constant. In the DFT code each final energy had a search for lower electronic states with collinear spins, which doesn't try every magnetic order. There is no spin–orbit, zero-point or thermal term, and no vibrations were calculated. The free atom is in each method's lowest state, which needn't be the real atom's.", "search": "The learned potentials PET-MAD-S v1.6.0 and PET-OMat-S v1.0.0 (with D3) and a third one relaxed 470 random, grown and altered starts, and any that split or came within 4.3 Å of its periodic image was dropped. r²SCAN+rVV10 at 450 eV on a 1×1 k-mesh shifted off Γ began to relax 20 of their low structures, and went on with 8, of which 3 had the full settings. A potential also chose some of the relaxations' steps, but every structure here ends on DFT's own forces (at most 0.06 eV/Å, or 0.08 in the other relaxed methods).", "definitions": "A cluster is heaped if an atom sits on top of others, or stands over 1.2 Å above one and clearly further from the slab, so an upright one counts. Any other is called flat, and can be tilted, puckered or even three-dimensional. Either may be a saddle. One under which a bond of the slab has parted counts apart, as reacted. Reactions, alloying and defects weren't searched for. But for their difference, the energies are of the lower of flat and heaped, and a positive binding is a gain.", "known_errors": "This method missed our own marks against measurements. In r²SCAN+rVV10, dimers' binding on metals had a median error of 47% (0.09 eV; always guessing the measured median gives 34%), too strong in 6 of 14, with the right sign in 10 of 11 changes over 0.1 eV. Lone atoms' binding, nearly all on metals, had a median error of 26% (0.53 eV; always guessing the measured median gives 15%), too strong in 21 of 26, with the right sign in 48 of 62 changes over 0.1 eV. Whether the flat cluster of six is the lower gave the observed wetting in 50 of 59 pairs, and wrongly said 'wets' in 9 and 'does not wet' in 0, while guessing that metals alone are wetted gets 50. No nitride, silica or passivated face was among these. A search of twice the effort from another seed, on 25 random pairs of this sort, ended over 0.1 eV lower for 8 of 129 structures and as much higher for 1 (by at most 1.2 eV, or 11% of that one's binding against free atoms). It found 6 forms that the first hadn't, and missed 3. With a denser mesh (and a metal one layer thicker) or a wider sheet, the binding per atom of 12 clusters of four against free atoms moved by at most 0.09 eV (2%). Heaped less flat moved by at most 0.11 eV (10% of its mean size), but for one case whose new search missed the lowest heap, by 2.0 eV.", "doubts": ["Bulk Pd is magnetic in r²SCAN+rVV10, which the real metal isn't."], "energies_eV": {"heaped less flat, for the whole cluster (positive if flat is lower)": {"r²SCAN+rVV10": -0.26, "PBEsol": -0.26, "rev-vdW-DF2": -0.25}, "binding per atom, against lone adatoms": {"r²SCAN+rVV10": 0.32, "PBEsol": 0.29, "rev-vdW-DF2": 0.32}, "binding of the last atom, against a lone adatom": {"r²SCAN+rVV10": 0.57, "PBEsol": 0.48, "rev-vdW-DF2": 0.53}, "energy per atom over the bulk metal": {"r²SCAN+rVV10": 1.64, "PBEsol": 1.56, "rev-vdW-DF2": 1.54}, "binding per atom, against free atoms": {"r²SCAN+rVV10": 2.8, "PBEsol": 2.88, "rev-vdW-DF2": 2.49}, "binding against two clusters, of 3 and 2 atoms": {"r²SCAN+rVV10": 0.97, "PBEsol": 0.88, "rev-vdW-DF2": 0.96}}, "agreement_on_the_sign": {"heaped less flat, for the whole cluster (positive if flat is lower)": "all 3 methods agree", "binding per atom, against lone adatoms": "all 3 methods agree"}, "structures_in_r²SCAN+rVV10": {"surface_cell_ang": [[13.22, 0.0], [6.61, 11.44]], "flat": {"shape": "planar", "raised_atoms": 0, "distances_between_neighbours_ang": [2.74, 2.75, 2.77, 2.78, 2.83, 2.89, 2.91], "each_atom's_nearest_in_the_slab_ang": ["Se 2.41, Se 2.62", "Se 2.40, Se 2.57, Se 2.59", "Se 2.44, Se 2.71", "Se 2.39, Se 2.51, Se 2.57", "Se 2.38, Se 2.66"], "heights_over_the_clean_slab's_highest_atom_but_H_ang": [1.83, 1.58, 1.87, 1.52, 1.87], "largest_move_of_a_slab_atom_but_H_ang": 0.13, "bader_charge_e": 0.09, "atoms'_Hirshfeld_moments_muB": [0.0, 0.0, 0.0, 0.0, 0.0], "moment_of_the_cell_muB": 0.0, "highest_filled_and_lowest_empty_level_on_the_mesh_from_the_vacuum_eV": [-4.72, -3.84], "binding_within_the_cluster_lifted_off_and_frozen_eV": 7.57, "binding_of_that_frozen_cluster_to_the_slab_eV": 6.16, "distance_to_its_periodic_image_ang": 7.7, "atoms_from_its_middle_ang": ["Pd -1.49 1.32 0.09", "Pd 1.30 1.66 -0.15", "Pd 0.06 -0.94 0.14", "Pd 2.81 -0.83 -0.21", "Pd -2.68 -1.20 0.13"], "nearest_slab_atoms_ang": ["Se -2.01 -0.04 -1.83", "Se 1.22 -0.07 -1.83", "Se 4.67 0.01 -1.68", "Se 2.96 -2.93 -1.69", "Se 2.98 2.86 -1.67", "Se -0.39 2.88 -1.69", "Se -3.63 -2.86 -1.72", "Se -0.35 -2.87 -1.73", "Mo 2.99 -0.99 -3.37", "Se -3.65 2.84 -1.73", "Mo 1.29 1.93 -3.38"]}, "heaped": {"shape": "three-dimensional", "raised_atoms": 1, "distances_between_neighbours_ang": [2.59, 2.59, 2.68, 2.71, 2.71, 2.92, 3.28, 3.28], "each_atom's_nearest_in_the_slab_ang": ["Se 2.42, Se 2.42, Se 2.51", "Se 2.42, Se 2.44, Se 2.46", "Se 2.42, Se 2.44, Se 2.46", "Se 2.38", "Se 3.70"], "heights_over_the_clean_slab's_highest_atom_but_H_ang": [1.47, 1.42, 1.42, 2.19, 3.21], "largest_move_of_a_slab_atom_but_H_ang": 0.17, "bader_charge_e": 0.03, "atoms'_Hirshfeld_moments_muB": [0.0, 0.0, 0.0, 0.0, 0.0], "moment_of_the_cell_muB": 0.0, "highest_filled_and_lowest_empty_level_on_the_mesh_from_the_vacuum_eV": [-4.63, -4.02], "binding_within_the_cluster_lifted_off_and_frozen_eV": 8.82, "binding_of_that_frozen_cluster_to_the_slab_eV": 5.16, "distance_to_its_periodic_image_ang": 9.4, "atoms_from_its_middle_ang": ["Pd 2.15 1.24 -0.47", "Pd -1.13 1.31 -0.52", "Pd 0.57 -1.64 -0.52", "Pd -1.98 -1.14 0.25", "Pd 0.39 0.22 1.27"], "nearest_slab_atoms_ang": ["Se -1.19 -0.69 -1.95", "Se 0.56 2.38 -1.89", "Se 2.34 -0.71 -1.89", "Se 0.56 -3.66 -1.89", "Se -2.89 2.32 -1.89", "Se 3.95 2.28 -1.87", "Mo 0.58 -1.64 -3.53", "Mo -1.13 1.32 -3.53", "Mo 2.23 1.29 -3.52", "Se -4.41 -0.64 -1.95", "Se -2.76 -3.50 -1.95"]}}, "lone_adatom": {"binding_against_the_free_atom_eV": {"r²SCAN+rVV10": 2.48, "PBEsol": 2.59, "rev-vdW-DF2": 2.17}, "in_r²SCAN+rVV10": {"each_atom's_nearest_in_the_slab_ang": ["Se 2.42, Se 2.42, Se 2.42"], "heights_over_the_clean_slab's_highest_atom_but_H_ang": [1.34], "largest_move_of_a_slab_atom_but_H_ang": 0.16, "bader_charge_e": 0.07, "atoms'_Hirshfeld_moments_muB": [0.0], "moment_of_the_cell_muB": 0.0, "highest_filled_and_lowest_empty_level_on_the_mesh_from_the_vacuum_eV": [-5.39, -3.68]}}, "free_atom's_unpaired_electrons": {"r²SCAN+rVV10": 0.0, "PBEsol": 0.0, "rev-vdW-DF2": 0.0, "HSE06+D3(BJ)": 0.0}, "bulk_metal_cohesive_energy_eV": {"r²SCAN+rVV10": 4.44, "PBEsol": 4.44, "rev-vdW-DF2": 4.02}, "clean_slab_in_r²SCAN+rVV10": {"band_edges_from_the_vacuum_on_a_3x3_mesh_through_Gamma_eV": [-5.58, -4.01]}, "other_runs": "Those of the lone adatom, the clean slab and the other references are in this pair's record of two atoms, and each smaller cluster's in its own.", "run_times": ["relaxations with a learned potential, and not DFT, 5 runs (53 atoms): 1 to 22 s each on one shared H100.", "search for a cluster's structures on the learned potential PET-MAD-S v1.6.0 (53 atoms): 291 s on 8 vCPUs (AMD EPYC).", "search for a cluster's structures on the learned potential PET-OMat-S v1.0.0 (53 atoms): 230 s on 8 vCPUs (AMD EPYC).", "r²SCAN+rVV10 points of a first look at a cluster, in the DFT code, 9 runs (53 atoms): 11 to 13 s each on one H100.", "r²SCAN+rVV10 points of a first look at a cluster (first steps chosen on PET-MAD-S v1.6.0, corrected to them), in the DFT code, 5 runs (53 atoms): 17 to 32 s each on one H100.", "r²SCAN+rVV10 points of a first look at a cluster (first steps chosen on PET-OMat-S v1.0.0, corrected to them), in the DFT code, 6 runs (53 atoms): 17 to 27 s each on one H100.", "r²SCAN+rVV10 points that relax a cluster (first steps chosen on PET-OMat-S v1.0.0, corrected to them), in the DFT code (53 atoms): 14 s on one H100.", "r²SCAN+rVV10 points that relax a cluster, in the DFT code, 5 runs (53 atoms): 8 to 11 s each on one H100.", "r²SCAN+rVV10 points that relax a cluster (first steps chosen on PET-MAD-S v1.6.0, corrected to them), in the DFT code, 2 runs (53 atoms): 17 to 18 s each on one H100.", "r²SCAN+rVV10 points that relax a cluster, with the search for lower states (first steps chosen on PET-OMat-S v1.0.0, corrected to them), in the DFT code (53 atoms): 29 s on one H100.", "r²SCAN+rVV10 points that relax a cluster, with the search for lower states, in the DFT code, 2 runs (53 atoms): 24 s each on one H100.", "PBEsol points that relax a cluster, with the search for lower states (first steps chosen on PET-OMat-S v1.0.0, corrected to them), in the DFT code (53 atoms): 22 s on one H100.", "rev-vdW-DF2 points that relax a cluster, with the search for lower states (first steps chosen on PET-OMat-S v1.0.0, corrected to them), in the DFT code (53 atoms): 30 s on one H100.", "r²SCAN+rVV10 single points of a cluster lifted off its slab, with the search for lower states, in the DFT code, 2 runs (5 atoms): 11 to 12 s each on one H100.", "PBEsol points that relax a cluster, with the search for lower states, in the DFT code (53 atoms): 18 s on one H100.", "rev-vdW-DF2 points that relax a cluster, with the search for lower states, in the DFT code (53 atoms): 19 s on one H100."]}